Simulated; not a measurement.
{"series": "Diffusion of Al in place of Ti, with one Ti vacancy, along grain boundaries of TiN (rock salt)", "what_changes": "the boundary", "about": "These values are gathered from the members' own records, and the series may have further members that aren't given here. A pair of members is compared in the methods that have both. The methods disagree on it if two put it in opposite orders, each by more than any stated margin, and it's otherwise too close to tell if one is within that margin. Signs are counted likewise. A percentage is null where the mean size is within the margin. Agreement between methods doesn't show that they're right.", "quantities": [{"quantity": "migration barrier in the easiest direction, in eV", "methods_and_checks": ["r²SCAN forms and saddles in the DFT code, from a learned potential's search, with the other methods as single points on those structures, scaled to their own lattices. They're at 0 K, with one defect in a small periodic cell. Each migration barrier counts from the lowest state in its own cell, so a boundary that binds the mover can have a higher one than the crystal and still carry more. A migration barrier leaves out the cost of forming the defect. No antisites were sought. Too few measurements could be compared to pass or fail our migration barriers in conducting compounds. The mean error of r²SCAN was 1.56 eV for 3 loosely measured activation energies of guests in films of TiN (205% of their size, with all of ours too high). Such measurements disagree widely, and a film may have open gaps between its grains."], "members": [{"member": "Σ3 (111)[1-10] symmetric tilt boundary", "r²SCAN": 3.93, "PBEsol": 4.02, "RPBE": 3.55}, {"member": "Σ5 (210)[001] symmetric tilt boundary", "r²SCAN": 3.57, "PBEsol": 3.61, "RPBE": 3.36}, {"member": "Σ5 (310)[001] symmetric tilt boundary", "r²SCAN": 2.65, "PBEsol": 2.69, "RPBE": 2.46}, {"member": "Σ13 (320)[001] symmetric tilt boundary", "r²SCAN": 2.63, "PBEsol": 2.77, "RPBE": 2.33}, {"member": "Σ17 (410)[001] symmetric tilt boundary", "r²SCAN": 3.25, "PBEsol": 3.32, "RPBE": 2.91}, {"member": "Σ13 (510)[001] symmetric tilt boundary", "r²SCAN": 2.76, "PBEsol": 2.88, "RPBE": 2.79}, {"member": "Σ5 (001) twist boundary", "r²SCAN": 2.17, "PBEsol": 2.04, "RPBE": 1.95}, {"member": "Σ3 (112)[1-10] symmetric tilt boundary", "r²SCAN": 2.46, "PBEsol": 2.5, "RPBE": 2.03}, {"member": "Σ9 (221)[1-10] symmetric tilt boundary", "r²SCAN": 2.65, "PBEsol": 2.54, "RPBE": 2.54}, {"member": "Σ7 (321)[-111] symmetric tilt boundary", "r²SCAN": 3.08, "PBEsol": 3.22, "RPBE": 2.65}, {"member": "Σ11 (113)[1-10] symmetric tilt boundary", "note": "For Al in place of Ti, with one Ti vacancy, at the boundary: the final single point at its highest point along [1-10] is magnetic, which lowers it by 0.10 eV in r²SCAN, and it wasn't relaxed in that state.", "r²SCAN": 2.46, "PBEsol": 2.43, "RPBE": 2.48}], "agreement": {"margin": 0.05, "all methods": {"on_each_member's_sign": {"agree": 11, "disagree": 0}, "on_each_pair's_order": {"agree": 47, "disagree": 6, "too_close_to_tell": 2}}, "PBEsol against r²SCAN": {"on_each_member's_sign": {"agree": 11, "disagree": 0}, "on_each_pair's_order": {"agree": 50, "disagree": 0, "too_close_to_tell": 5}, "mean_difference": 0.0373, "mean_absolute_difference_as_percent_of_the_mean_size": 3.0, "mean_absolute_difference_in_changes_between_members_as_percent_of_their_mean_size": 17.6}, "RPBE against r²SCAN": {"on_each_member's_sign": {"agree": 11, "disagree": 0}, "on_each_pair's_order": {"agree": 48, "disagree": 2, "too_close_to_tell": 5}, "mean_difference": -0.233, "mean_absolute_difference_as_percent_of_the_mean_size": 8.4, "mean_absolute_difference_in_changes_between_members_as_percent_of_their_mean_size": 31.9}}}, {"quantity": "segregation energy of the lowest state, in eV (negative where it's bound)", "methods_and_checks": ["r²SCAN forms and saddles in the DFT code, from a learned potential's search, with the other methods as single points on those structures, scaled to their own lattices. They're at 0 K, with one defect in a small periodic cell. Each migration barrier counts from the lowest state in its own cell, so a boundary that binds the mover can have a higher one than the crystal and still carry more. A migration barrier leaves out the cost of forming the defect. No antisites were sought. Too few measurements could be compared to pass or fail our migration barriers in conducting compounds. The mean error of r²SCAN was 1.56 eV for 3 loosely measured activation energies of guests in films of TiN (205% of their size, with all of ours too high). Such measurements disagree widely, and a film may have open gaps between its grains."], "members": [{"member": "Σ3 (111)[1-10] symmetric tilt boundary", "r²SCAN": 0.07, "PBEsol": 0.01, "RPBE": 0.04}, {"member": "Σ5 (210)[001] symmetric tilt boundary", "r²SCAN": -0.64, "PBEsol": -0.58, "RPBE": -0.58}, {"member": "Σ5 (310)[001] symmetric tilt boundary", "r²SCAN": -0.21, "PBEsol": -0.24, "RPBE": -0.19}, {"member": "Σ13 (320)[001] symmetric tilt boundary", "r²SCAN": -0.7, "PBEsol": -0.66, "RPBE": -0.59}, {"member": "Σ17 (410)[001] symmetric tilt boundary", "r²SCAN": -0.61, "PBEsol": -0.56, "RPBE": -0.53}, {"member": "Σ13 (510)[001] symmetric tilt boundary", "r²SCAN": -0.59, "PBEsol": -0.51, "RPBE": -0.57}, {"member": "Σ5 (001) twist boundary", "r²SCAN": -1.18, "PBEsol": -1.22, "RPBE": -1.14}, {"member": "Σ3 (112)[1-10] symmetric tilt boundary", "r²SCAN": -0.56, "PBEsol": -0.66, "RPBE": -0.45}, {"member": "Σ9 (221)[1-10] symmetric tilt boundary", "r²SCAN": -1.06, "PBEsol": -1.01, "RPBE": -0.96}, {"member": "Σ7 (321)[-111] symmetric tilt boundary", "r²SCAN": -0.87, "PBEsol": -1.0, "RPBE": -0.81}, {"member": "Σ11 (113)[1-10] symmetric tilt boundary", "note": "For Al in place of Ti, with one Ti vacancy, at the boundary: the final single point at its highest point along [1-10] is magnetic, which lowers it by 0.10 eV in r²SCAN, and it wasn't relaxed in that state.", "r²SCAN": -0.85, "PBEsol": -0.86, "RPBE": -0.8}], "agreement": {"margin": 0.05, "all methods": {"on_each_member's_sign": {"agree": 10, "disagree": 0, "too_close_to_tell": 1}, "on_each_pair's_order": {"agree": 44, "disagree": 3, "too_close_to_tell": 8}}, "PBEsol against r²SCAN": {"on_each_member's_sign": {"agree": 10, "disagree": 0, "too_close_to_tell": 1}, "on_each_pair's_order": {"agree": 46, "disagree": 1, "too_close_to_tell": 8}, "mean_difference": -0.00818, "mean_absolute_difference_as_percent_of_the_mean_size": 8.9, "mean_absolute_difference_in_changes_between_members_as_percent_of_their_mean_size": 20.3}, "RPBE against r²SCAN": {"on_each_member's_sign": {"agree": 10, "disagree": 0, "too_close_to_tell": 1}, "on_each_pair's_order": {"agree": 47, "disagree": 0, "too_close_to_tell": 8}, "mean_difference": 0.0564, "mean_absolute_difference_as_percent_of_the_mean_size": 9.3, "mean_absolute_difference_in_changes_between_members_as_percent_of_their_mean_size": 12.4}}}, {"quantity": "migration barrier in the easiest direction less the perfect crystal's, in eV", "methods_and_checks": ["r²SCAN forms and saddles in the DFT code, from a learned potential's search, with the other methods as single points on those structures, scaled to their own lattices. They're at 0 K, with one defect in a small periodic cell. Each migration barrier counts from the lowest state in its own cell, so a boundary that binds the mover can have a higher one than the crystal and still carry more. A migration barrier leaves out the cost of forming the defect. No antisites were sought. Too few measurements could be compared to pass or fail our migration barriers in conducting compounds. The mean error of r²SCAN was 1.56 eV for 3 loosely measured activation energies of guests in films of TiN (205% of their size, with all of ours too high). Such measurements disagree widely, and a film may have open gaps between its grains."], "members": [{"member": "Σ3 (111)[1-10] symmetric tilt boundary", "r²SCAN": 0.12, "PBEsol": 0.08, "RPBE": 0.07}, {"member": "Σ5 (210)[001] symmetric tilt boundary", "r²SCAN": -0.24, "PBEsol": -0.33, "RPBE": -0.12}, {"member": "Σ5 (310)[001] symmetric tilt boundary", "r²SCAN": -1.16, "PBEsol": -1.25, "RPBE": -1.02}, {"member": "Σ13 (320)[001] symmetric tilt boundary", "r²SCAN": -1.18, "PBEsol": -1.17, "RPBE": -1.15}, {"member": "Σ17 (410)[001] symmetric tilt boundary", "r²SCAN": -0.57, "PBEsol": -0.62, "RPBE": -0.57}, {"member": "Σ13 (510)[001] symmetric tilt boundary", "r²SCAN": -1.05, "PBEsol": -1.06, "RPBE": -0.69}, {"member": "Σ5 (001) twist boundary", "r²SCAN": -1.64, "PBEsol": -1.9, "RPBE": -1.53}, {"member": "Σ3 (112)[1-10] symmetric tilt boundary", "r²SCAN": -1.36, "PBEsol": -1.44, "RPBE": -1.45}, {"member": "Σ9 (221)[1-10] symmetric tilt boundary", "r²SCAN": -1.16, "PBEsol": -1.4, "RPBE": -0.94}, {"member": "Σ7 (321)[-111] symmetric tilt boundary", "r²SCAN": -0.73, "PBEsol": -0.72, "RPBE": -0.83}, {"member": "Σ11 (113)[1-10] symmetric tilt boundary", "note": "For Al in place of Ti, with one Ti vacancy, at the boundary: the final single point at its highest point along [1-10] is magnetic, which lowers it by 0.10 eV in r²SCAN, and it wasn't relaxed in that state.", "r²SCAN": -1.35, "PBEsol": -1.51, "RPBE": -1.0}], "agreement": {"margin": 0.05, "all methods": {"on_each_member's_sign": {"agree": 11, "disagree": 0}, "on_each_pair's_order": {"agree": 47, "disagree": 6, "too_close_to_tell": 2}}, "PBEsol against r²SCAN": {"on_each_member's_sign": {"agree": 11, "disagree": 0}, "on_each_pair's_order": {"agree": 50, "disagree": 0, "too_close_to_tell": 5}, "mean_difference": -0.0909, "mean_absolute_difference_as_percent_of_the_mean_size": 9.8, "mean_absolute_difference_in_changes_between_members_as_percent_of_their_mean_size": 17.7}, "RPBE against r²SCAN": {"on_each_member's_sign": {"agree": 11, "disagree": 0}, "on_each_pair's_order": {"agree": 48, "disagree": 2, "too_close_to_tell": 5}, "mean_difference": 0.0991, "mean_absolute_difference_as_percent_of_the_mean_size": 14.9, "mean_absolute_difference_in_changes_between_members_as_percent_of_their_mean_size": 31.5}}}, {"quantity": "activation energy of that mover's dilute flux in the easiest direction less the perfect crystal's, in eV (with the segregation energy counted)", "methods_and_checks": ["r²SCAN forms and saddles in the DFT code, from a learned potential's search, with the other methods as single points on those structures, scaled to their own lattices. They're at 0 K, with one defect in a small periodic cell. Each migration barrier counts from the lowest state in its own cell, so a boundary that binds the mover can have a higher one than the crystal and still carry more. A migration barrier leaves out the cost of forming the defect. No antisites were sought. Too few measurements could be compared to pass or fail our migration barriers in conducting compounds. The mean error of r²SCAN was 1.56 eV for 3 loosely measured activation energies of guests in films of TiN (205% of their size, with all of ours too high). Such measurements disagree widely, and a film may have open gaps between its grains."], "members": [{"member": "Σ3 (111)[1-10] symmetric tilt boundary", "r²SCAN": 0.19, "PBEsol": 0.09, "RPBE": 0.11}, {"member": "Σ5 (210)[001] symmetric tilt boundary", "r²SCAN": -0.88, "PBEsol": -0.91, "RPBE": -0.7}, {"member": "Σ5 (310)[001] symmetric tilt boundary", "r²SCAN": -1.37, "PBEsol": -1.49, "RPBE": -1.2}, {"member": "Σ13 (320)[001] symmetric tilt boundary", "r²SCAN": -1.87, "PBEsol": -1.82, "RPBE": -1.73}, {"member": "Σ17 (410)[001] symmetric tilt boundary", "r²SCAN": -1.18, "PBEsol": -1.17, "RPBE": -1.1}, {"member": "Σ13 (510)[001] symmetric tilt boundary", "r²SCAN": -1.64, "PBEsol": -1.57, "RPBE": -1.25}, {"member": "Σ5 (001) twist boundary", "r²SCAN": -2.82, "PBEsol": -3.12, "RPBE": -2.67}, {"member": "Σ3 (112)[1-10] symmetric tilt boundary", "r²SCAN": -1.92, "PBEsol": -2.1, "RPBE": -1.9}, {"member": "Σ9 (221)[1-10] symmetric tilt boundary", "r²SCAN": -2.22, "PBEsol": -2.41, "RPBE": -1.89}, {"member": "Σ7 (321)[-111] symmetric tilt boundary", "r²SCAN": -1.6, "PBEsol": -1.72, "RPBE": -1.64}, {"member": "Σ11 (113)[1-10] symmetric tilt boundary", "note": "For Al in place of Ti, with one Ti vacancy, at the boundary: the final single point at its highest point along [1-10] is magnetic, which lowers it by 0.10 eV in r²SCAN, and it wasn't relaxed in that state.", "r²SCAN": -2.21, "PBEsol": -2.37, "RPBE": -1.8}], "agreement": {"margin": 0.05, "all methods": {"on_each_member's_sign": {"agree": 11, "disagree": 0}, "on_each_pair's_order": {"agree": 49, "disagree": 1, "too_close_to_tell": 5}}, "PBEsol against r²SCAN": {"on_each_member's_sign": {"agree": 11, "disagree": 0}, "on_each_pair's_order": {"agree": 52, "disagree": 0, "too_close_to_tell": 3}, "mean_difference": -0.0973, "mean_absolute_difference_as_percent_of_the_mean_size": 7.4, "mean_absolute_difference_in_changes_between_members_as_percent_of_their_mean_size": 14.7}, "RPBE against r²SCAN": {"on_each_member's_sign": {"agree": 11, "disagree": 0}, "on_each_pair's_order": {"agree": 49, "disagree": 1, "too_close_to_tell": 5}, "mean_difference": 0.159, "mean_absolute_difference_as_percent_of_the_mean_size": 11.1, "mean_absolute_difference_in_changes_between_members_as_percent_of_their_mean_size": 21.4}}}]}